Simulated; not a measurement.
{"material": "Im-3m Mo(111) on Pnma YCuS₂(001)", "family": "metals on semiconductors and insulators", "design": {"substrate": "YCuS2", "film": "Mo", "fit": 1}, "method": "One abrupt interface between two stoichiometric slabs in vacuum, at 0 K, with the film strained to the substrate. Indices are on the axes of each space group's standard setting. Each crystal was relaxed beforehand in r²SCAN+rVV10 in VASP. The learned potential PET-MAD ranked its faces and endings, and with D3 chose the arrangement, and but for magnetic metals and some other magnets set the film's thinning and inner displacements and each slab's far face, which DFT holds as they are. r²SCAN+rVV10 in our DFT code (PAW, 480 eV, dipole correction) relaxed up to 6 Å on each side of the interface, and the same atoms of each slab alone, for up to three pairs of endings. The values are those of the pair with the highest work of separation less the cost of its two cuts, which is the potential's less what the bare slabs gain in DFT. Band edges are those of the unstrained bulk crystals in HSE06, plus any spin–orbit shift from r²SCAN in VASP, lined up by the atoms' potentials in each slab's middle, and followed to the interface along any field there.", "check_against_measurements": {"summary": "The barriers were compared with published measurements on 249 pairs, whatever face was measured and with a pair's two barriers related by its measured gap, and were 0.45 eV off for electrons and 0.53 for holes (root mean square), with the largest misses on wide gaps. Their differences between two substrates under one metal beat predicting none, though for electrons only narrowly without the gaps of over 5 eV, but those between two metals on one substrate didn't: they were 0.44 eV off against 0.38, though 70% of those measured at 0.2 eV or more had the right sign. The works were compared with those of 62 pairs, mostly from liquid drops on ceramics or glass and then raised by 28% (the median by which the solid metals' calculated surface energies exceed their liquids' measured surface tensions), and were 0.76 J/m² too high on average, most of all on nitrides, SiC and diamond, and their differences were worse than predicting none (1.04 against 0.54 J/m²). The dipole is unchecked. Where two metals' barriers were calculated to differ by 0.65 eV or more, the measured difference was typically a third of that, so a ranking of metals is the calculation's, and may not hold in real contacts. The 25 electron barriers that were calculated at 0.6 eV or less, with 1.5 eV or more for holes, were 0.5 eV too low on average. About a fifth of the library was added after this comparison: most of its magnets, ordered alloys and semimetals, every crystal of over 24 atoms, and those with Pr, Nd or a noble gas. Eleven electron barriers with those metals, seven of them Cr's, were then 0.77 eV off, or 0.43 without Cr on BN, which was 2.2 eV too low. Three more were stopped unfinished.", "properties": {"electron barrier": {"bar": "missed, with an error in a change of substrate of 0.63 eV, against a bar of 0.40 and 1.31 for predicting no change", "least_change_taken_as_resolved": "0.65 eV"}, "hole barrier": {"bar": "missed, with an error in a change of substrate of 0.80 eV, against a bar of 0.40 and 1.71 for predicting no change", "least_change_taken_as_resolved": "0.8 eV"}}, "failed": {"a barrier's change between two metals on one substrate": "an error of 0.44 eV, against a bar of 0.40 and 0.38 for predicting no change", "work of separation": "an error in a change of 1.04 J/m², against a bar of 0.45 and 0.54 for predicting no change"}}, "known_limit": "Against measurements of liquid metals on crystals with a gap, this method's works of separation did worse than predicting no change. They are those of ideal, clean faces, and can be many times the measured ones, above all on diamond, SiC and nitrides.", "warnings": ["Nothing tests how far the two crystals would react in time, or whether this interface could be grown. Other faces, endings or oxygen contents can give very different values."], "caution": "Some of these results are doubtful; see the notes after them.", "substrate": {"formula": "YCuS2", "space_group": "Pnma", "lattice_lengths_A": [13.398, 3.93, 6.229], "face": "(001)", "cells_in_the_ending": 1, "outer_planes_before_relaxing": "Cu, S₂ at 0.8 Å, Y₂ at 2.3 Å (the cut goes through a plane of S₄, and leaves it partly filled, with S₂)", "on_the_relaxed_bare_face": "each element's outermost atom lies at a depth of 0.0 Å for Cu, 0.3 Å for S and 1.8 Å for Y", "hse06_gap_eV": 2.65, "r2scan_rvv10_gap_without_spin_orbit_coupling_eV": 1.89, "spin_orbit_coupling_included": true, "bare_ionisation_energy_eV": 6.17, "bare_electron_affinity_eV": 3.51}, "film": {"formula": "Mo", "space_group": "Im-3m", "lattice_lengths_A": [3.149, 3.149, 3.149], "face": "(111)", "cells_in_the_ending": 1, "outer_planes_before_relaxing": "Mo, Mo at 0.9 Å, Mo at 1.8 Å, Mo at 2.7 Å", "note": "The lattice lengths are the unstrained crystal's, and the bare levels the strained film's.", "bare_work_function_eV": 4.0}, "fit": "6 cells of Mo(111) on 2 of YCuS₂(001), with [1-21] along [010], in 105.3 Å² and 174 atoms; the film is strained by +1.9% and +0.3% in the plane and −0.7% along its normal", "values": {"electron_barrier_eV": 0.97, "hole_barrier_eV": 1.68, "work_of_separation_J_per_m2": 1.42, "shortest_distance_across_A": 2.31, "interface_dipole_eV": -0.49}, "standard_errors": {}, "definitions": {"electron_barrier_eV": "The substrate's conduction edge less the Fermi level.", "hole_barrier_eV": "The Fermi level less the substrate's valence edge.", "work_of_separation_J_per_m2": "The energy to part the interface into two relaxed slabs, with the film still strained.", "shortest_distance_across_A": "The shortest distance between an atom of the substrate and one of the film.", "interface_dipole_eV": "How far joining raises the film's levels against the substrate's, from where a common vacuum level puts them."}, "search": ["the learned potential PET-MAD, with D3's dispersion, relaxed 32 placings, and has a work of separation of 1.59 J/m² for this one", "YCuS₂ ends, before relaxing and in one cell of its face, in Cu, S₂ at 0.8 Å, Y₂ at 2.3 Å (the cut goes through a plane of S₄, and leaves it partly filled, with S₂)"], "other_endings": [], "bonding": "shortest distance across 2.31 Å (Mo–S, the film's atom first); contacts within 1.17 times their covalent radii and 0.7 Å of both atoms' shortest: Mo–S 9.5 per nm² at 2.31–2.86 Å, Mo–Cu 12.3 per nm² at 2.46–3.12 Å, Mo–Y 4.7 per nm² at 3.15–3.84 Å", "structure": {"cell_A": [[7.86, 0.0, 0.0], [0.0, 13.398, 0.0], [0.0, 0.0, 44.8]], "symbols": "Cu S S Y Y Cu S S S S Cu Y Y Cu S S S S Cu Y Y Cu S S S S Cu Y Y Cu S S S S Cu Y Y Cu S S S S Cu Y Y S S Cu Cu S S Y Y Cu S S S S Cu Y Y Cu S S S S Cu Y Y Cu S S S S Cu Y Y Cu S S S S Cu Y Y Cu S S S S Cu Y Y S S Cu Mo Mo Mo Mo Mo Mo Mo Mo Mo Mo Mo Mo Mo Mo Mo Mo Mo Mo Mo Mo Mo Mo Mo Mo Mo Mo Mo Mo Mo Mo Mo Mo Mo Mo Mo Mo Mo Mo Mo Mo Mo Mo Mo Mo Mo Mo Mo Mo Mo Mo Mo Mo Mo Mo Mo Mo Mo Mo Mo Mo Mo Mo Mo Mo Mo Mo Mo Mo Mo Mo Mo Mo Mo Mo Mo Mo Mo Mo", "substrate_atoms": 96, "positions_from_the_learned_potential_A": [[2.94, 6.17, 7.0], [0.98, 7.31, 7.39], [2.94, 3.99, 7.3], [2.94, 8.26, 9.08], [0.98, 4.75, 8.81], [0.98, 0.52, 10.14], [0.98, 9.41, 10.44], [2.94, 6.09, 10.53], [2.95, 12.85, 10.52], [0.98, 2.71, 10.59], [0.98, 7.27, 11.33], [0.98, 11.58, 12.06], [2.95, 1.8, 12.15], [2.95, 6.09, 12.87], [2.95, 10.66, 13.59], [0.98, 0.51, 13.65], [0.98, 7.21, 13.67], [2.95, 3.96, 13.73], [2.95, 12.78, 14.45], [2.95, 8.49, 15.19], [0.98, 4.91, 15.24], [0.98, 0.62, 15.98], [0.98, 9.43, 16.71], [2.95, 6.18, 16.76], [2.95, 12.88, 16.79], [0.98, 2.73, 16.84], [0.98, 7.32, 17.57], [0.98, 11.6, 18.3], [2.95, 1.79, 18.36], [2.95, 6.08, 19.1], [2.95, 10.66, 19.82], [0.98, 0.51, 19.88], [0.98, 7.21, 19.9], [2.95, 3.96, 19.95], [2.96, 12.81, 20.64], [2.95, 8.45, 21.37], [0.98, 4.87, 21.5], [0.76, 0.77, 22.24], [1.03, 9.36, 22.98], [2.93, 6.12, 23.08], [2.86, 13.1, 22.95], [0.73, 2.83, 23.24], [0.99, 7.19, 23.54], [0.92, 11.69, 24.24], [2.92, 2.04, 24.47], [2.92, 10.77, 26.05], [0.59, 0.68, 25.86], [2.54, 0.6, 26.82], [6.87, 6.17, 7.0], [4.91, 7.31, 7.39], [6.87, 3.99, 7.3], [6.87, 8.26, 9.08], [4.91, 4.75, 8.81], [4.91, 0.52, 10.14], [4.91, 9.41, 10.44], [6.87, 6.09, 10.53], [6.88, 12.85, 10.52], [4.91, 2.71, 10.59], [4.91, 7.27, 11.33], [4.91, 11.58, 12.06], [6.88, 1.8, 12.15], [6.88, 6.09, 12.87], [6.88, 10.66, 13.59], [4.91, 0.51, 13.65], [4.91, 7.21, 13.67], [6.88, 3.96, 13.73], [6.88, 12.78, 14.45], [6.88, 8.49, 15.19], [4.91, 4.91, 15.24], [4.91, 0.62, 15.98], [4.91, 9.43, 16.71], [6.88, 6.18, 16.76], [6.88, 12.88, 16.79], [4.91, 2.73, 16.84], [4.91, 7.32, 17.57], [4.91, 11.6, 18.3], [6.88, 1.79, 18.36], [6.88, 6.08, 19.1], [6.88, 10.66, 19.82], [4.91, 0.51, 19.88], [4.91, 7.21, 19.9], [6.88, 3.96, 19.95], [6.89, 12.81, 20.54], [6.89, 8.48, 21.39], [4.91, 4.92, 21.45], [5.05, 0.79, 22.19], [4.91, 9.26, 23.02], [6.9, 6.14, 23.11], [6.83, 12.75, 22.83], [5.0, 2.88, 23.15], [4.9, 7.08, 23.57], [4.79, 11.59, 24.19], [6.7, 2.86, 25.31], [7.0, 10.31, 25.88], [5.22, 0.58, 25.33], [6.15, 12.2, 26.65], [4.94, 5.15, 37.8], [6.24, 7.39, 37.07], [7.55, 5.15, 36.38], [4.93, 5.15, 35.38], [6.24, 7.39, 34.5], [7.54, 5.15, 33.61], [4.92, 5.15, 32.66], [6.23, 7.38, 31.71], [7.53, 5.15, 30.82], [4.92, 5.16, 29.91], [6.22, 7.39, 28.95], [7.53, 5.11, 28.13], [4.9, 5.19, 27.47], [4.94, 9.62, 37.8], [6.24, 11.85, 37.07], [7.55, 9.62, 36.38], [4.93, 9.62, 35.38], [6.24, 11.85, 34.5], [7.54, 9.62, 33.61], [4.92, 9.62, 32.66], [6.24, 11.84, 31.77], [7.54, 9.6, 30.85], [4.93, 9.63, 29.92], [6.23, 11.86, 29.18], [7.53, 9.58, 28.21], [4.88, 9.66, 27.39], [1.01, 7.38, 37.8], [2.31, 9.62, 37.07], [3.62, 7.39, 36.38], [1.0, 7.39, 35.38], [2.31, 9.62, 34.5], [3.61, 7.39, 33.61], [0.99, 7.39, 32.66], [2.3, 9.6, 31.69], [3.61, 7.38, 30.83], [0.97, 7.37, 29.92], [2.28, 9.59, 29.02], [3.59, 7.41, 28.21], [1.02, 7.33, 27.49], [4.94, 0.68, 37.8], [6.24, 2.92, 37.07], [7.55, 0.69, 36.38], [4.93, 0.69, 35.38], [6.24, 2.92, 34.5], [7.54, 0.69, 33.61], [4.92, 0.69, 32.66], [6.24, 2.95, 31.73], [7.54, 0.71, 30.88], [4.92, 0.71, 30.08], [6.24, 2.96, 28.97], [7.52, 0.67, 28.22], [4.92, 0.8, 27.61], [1.01, 11.85, 37.8], [2.31, 0.69, 37.07], [3.62, 11.85, 36.38], [1.0, 11.85, 35.38], [2.31, 0.69, 34.5], [3.61, 11.85, 33.61], [0.99, 11.85, 32.66], [2.29, 0.69, 31.79], [3.61, 11.82, 30.88], [0.99, 11.84, 29.95], [2.31, 0.68, 29.28], [3.62, 11.89, 28.19], [0.95, 11.8, 27.39], [1.01, 2.92, 37.8], [2.31, 5.15, 37.07], [3.62, 2.92, 36.38], [1.0, 2.92, 35.38], [2.31, 5.15, 34.5], [3.61, 2.92, 33.61], [0.99, 2.92, 32.66], [2.3, 5.16, 31.7], [3.62, 2.96, 30.86], [0.99, 2.92, 29.95], [2.29, 5.14, 28.93], [3.61, 2.96, 28.16], [1.07, 2.88, 27.48]], "relaxed_positions_A": [[2.94, 6.17, 7.0], [0.98, 7.31, 7.39], [2.94, 3.99, 7.3], [2.94, 8.26, 9.08], [0.98, 4.75, 8.81], [0.98, 0.52, 10.14], [0.98, 9.41, 10.44], [2.94, 6.09, 10.53], [2.95, 12.85, 10.52], [0.98, 2.71, 10.59], [0.98, 7.27, 11.33], [0.98, 11.58, 12.06], [2.95, 1.8, 12.15], [2.95, 6.09, 12.87], [2.95, 10.66, 13.59], [0.98, 0.51, 13.65], [0.98, 7.21, 13.67], [2.95, 3.96, 13.73], [2.95, 12.78, 14.45], [2.95, 8.49, 15.19], [0.98, 4.91, 15.24], [0.98, 0.62, 15.98], [0.98, 9.43, 16.71], [2.95, 6.18, 16.76], [2.95, 12.88, 16.79], [0.98, 2.73, 16.84], [0.98, 7.32, 17.57], [0.98, 11.6, 18.3], [2.95, 1.79, 18.36], [2.95, 6.08, 19.1], [2.95, 10.66, 19.82], [0.98, 0.51, 19.88], [0.98, 7.21, 19.9], [2.95, 3.96, 19.95], [2.95, 12.81, 20.64], [2.95, 8.46, 21.39], [0.98, 4.87, 21.5], [0.76, 0.75, 22.25], [1.02, 9.38, 22.97], [2.94, 6.14, 23.06], [2.88, 13.07, 22.96], [0.76, 2.82, 23.22], [0.99, 7.19, 23.49], [0.93, 11.7, 24.3], [2.92, 1.98, 24.49], [2.91, 10.72, 26.07], [0.57, 0.69, 25.86], [2.47, 0.62, 26.87], [6.87, 6.17, 7.0], [4.91, 7.31, 7.39], [6.87, 3.99, 7.3], [6.87, 8.26, 9.08], [4.91, 4.75, 8.81], [4.91, 0.52, 10.14], [4.91, 9.41, 10.44], [6.87, 6.09, 10.53], [6.88, 12.85, 10.52], [4.91, 2.71, 10.59], [4.91, 7.27, 11.33], [4.91, 11.58, 12.06], [6.88, 1.8, 12.15], [6.88, 6.09, 12.87], [6.88, 10.66, 13.59], [4.91, 0.51, 13.65], [4.91, 7.21, 13.67], [6.88, 3.96, 13.73], [6.88, 12.78, 14.45], [6.88, 8.49, 15.19], [4.91, 4.91, 15.24], [4.91, 0.62, 15.98], [4.91, 9.43, 16.71], [6.88, 6.18, 16.76], [6.88, 12.88, 16.79], [4.91, 2.73, 16.84], [4.91, 7.32, 17.57], [4.91, 11.6, 18.3], [6.88, 1.79, 18.36], [6.88, 6.08, 19.1], [6.88, 10.66, 19.82], [4.91, 0.51, 19.88], [4.91, 7.21, 19.9], [6.88, 3.96, 19.95], [6.89, 12.81, 20.56], [6.89, 8.49, 21.41], [4.91, 4.92, 21.46], [5.04, 0.76, 22.2], [4.9, 9.33, 22.97], [6.88, 6.15, 23.1], [6.83, 12.74, 22.83], [5.0, 2.87, 23.14], [4.9, 7.15, 23.52], [4.8, 11.59, 24.32], [6.76, 2.9, 25.26], [6.98, 10.28, 25.9], [5.3, 0.62, 25.32], [6.23, 12.18, 26.72], [4.94, 5.15, 37.85], [6.25, 7.38, 37.13], [7.55, 5.15, 36.43], [4.93, 5.15, 35.44], [6.24, 7.39, 34.56], [7.55, 5.15, 33.66], [4.93, 5.15, 32.71], [6.25, 7.38, 31.81], [7.55, 5.16, 30.9], [4.93, 5.15, 29.97], [6.21, 7.4, 29.05], [7.52, 5.13, 28.22], [4.91, 5.17, 27.51], [4.94, 9.61, 37.85], [6.25, 11.85, 37.13], [7.55, 9.62, 36.43], [4.93, 9.62, 35.44], [6.24, 11.85, 34.56], [7.55, 9.62, 33.66], [4.93, 9.62, 32.71], [6.24, 11.84, 31.85], [7.54, 9.6, 30.95], [4.93, 9.63, 29.99], [6.22, 11.86, 29.24], [7.53, 9.57, 28.27], [4.88, 9.69, 27.45], [1.01, 7.38, 37.85], [2.32, 9.62, 37.13], [3.62, 7.38, 36.43], [1.0, 7.38, 35.44], [2.31, 9.62, 34.56], [3.62, 7.39, 33.66], [1.0, 7.39, 32.71], [2.3, 9.6, 31.8], [3.63, 7.38, 30.89], [0.99, 7.38, 29.97], [2.29, 9.6, 29.15], [3.6, 7.42, 28.28], [1.02, 7.31, 27.51], [4.94, 0.68, 37.85], [6.25, 2.92, 37.13], [7.55, 0.68, 36.43], [4.93, 0.68, 35.44], [6.24, 2.92, 34.56], [7.55, 0.69, 33.66], [4.93, 0.69, 32.71], [6.25, 2.94, 31.82], [7.53, 0.7, 30.96], [4.93, 0.7, 30.11], [6.22, 2.93, 29.07], [7.56, 0.69, 28.27], [4.9, 0.78, 27.59], [1.01, 11.85, 37.85], [2.32, 0.69, 37.13], [3.62, 11.85, 36.43], [1.0, 11.85, 35.44], [2.31, 0.69, 34.56], [3.62, 11.85, 33.66], [1.0, 11.85, 32.71], [2.3, 0.69, 31.87], [3.6, 11.83, 30.96], [1.0, 11.83, 30.02], [2.28, 0.67, 29.32], [3.64, 11.89, 28.24], [0.98, 11.78, 27.46], [1.01, 2.92, 37.85], [2.32, 5.15, 37.13], [3.62, 2.92, 36.43], [1.0, 2.92, 35.44], [2.31, 5.15, 34.56], [3.62, 2.92, 33.66], [1.0, 2.92, 32.71], [2.32, 5.16, 31.82], [3.62, 2.95, 30.94], [1.0, 2.93, 30.01], [2.27, 5.14, 29.03], [3.61, 2.95, 28.24], [1.09, 2.92, 27.53]], "largest_force_eV_per_A": 0.076}, "notes_on_the_results": {"warnings": ["YCuS₂'s bare levels, and so the dipole, are those of its partly filled plane, and may be far from a real surface's. So may the line-up, where the crystals hardly bond.", "The joined cell has rearranged, moving an atom of Cu in YCuS₂ by 1.3 Å, and another search could end elsewhere.", "The crystals have begun to react or mix, and the values include that. These atoms have lost at least half of their shortest bonds to their own crystal, and are bonded to the other: 2 S of YCuS₂ (from Cu to Mo) and 1 Cu of YCuS₂ (from S to Mo)."]}, "run_times": ["structure search with the learned potential PET-MAD and D3 (174 atoms): 201 s on 16 vCPUs (Intel Xeon).", "r²SCAN+rVV10 potentials and edges of a bulk crystal in our DFT code (16 atoms): 5 s on 16 vCPUs (AMD EPYC).", "HSE06 band edges of a bulk crystal in our DFT code (16 atoms): 10 s on 16 vCPUs (AMD EPYC).", "r²SCAN+rVV10 relaxation of a slab in our DFT code, 3 runs (78 to 174 atoms): 93 to 809 s each on 16 vCPUs (Intel Xeon).", "r²SCAN+rVV10 single point of a slab in our DFT code (174 atoms): 685 s on 60 vCPUs (Intel Xeon).", "r²SCAN+rVV10 single point of a slab in our DFT code, 2 runs (78 to 96 atoms): 244 to 254 s each on 16 vCPUs (Intel Xeon)."]}